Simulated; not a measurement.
{"material": "Cmce Ba₅Sb₄(001) on Pnma GaO₂H(100)", "family": "junctions of semiconductors and insulators", "design": {"substrate": "GaO2H", "film": "Ba5Sb4", "fit": 1}, "method": "One abrupt interface between two stoichiometric slabs in vacuum, at 0 K, with the film strained to the substrate. Indices are on the axes of each space group's standard setting. Each crystal was relaxed beforehand in r²SCAN+rVV10 in VASP. The learned potential PET-MAD ranked its faces and endings, and with D3 chose the arrangement, and but for magnetic metals and some other magnets set the film's thinning and inner displacements and each slab's far face, which DFT holds as they are. r²SCAN+rVV10 in our DFT code (PAW, 480 eV, dipole correction) relaxed up to 6 Å on each side of the interface, and the same atoms of each slab alone, for up to three pairs of endings. The values are those of the pair with the highest work of separation less the cost of its two cuts, which is the potential's less what the bare slabs gain in DFT. Band edges are those of the unstrained bulk crystals in HSE06, plus any spin–orbit shift from r²SCAN in VASP, lined up by the atoms' potentials in each slab's middle, and followed to the interface along any field there.", "check_against_measurements": {"summary": "The valence offsets were compared with published measurements on 103 pairs, whatever face was measured, and the conduction offsets on 40, many of them derived from measured gaps. They were 0.91 and 0.93 eV off (root mean square). Half of the valence offsets were within 0.38 eV, but 19 missed by over 1 eV, and the worst by 3.9 eV. Sorted afterwards, those with a face that is said to be made neutral by a partly filled plane, or with a warning of a field, did no better than predicting no change, and those with a gap of over 6 eV were about 1.2 eV off. The work and the dipole are unchecked. About a fifth of the library was added after this comparison: most of its magnets, ordered alloys and semimetals, every crystal of over 24 atoms, and those with Pr, Nd or a noble gas.", "properties": {"valence offset": {"bar": "missed, with a mean error in a change of 0.92 eV, against a bar of 0.35 and 1.76 for predicting no change", "least_change_taken_as_resolved": "0.95 eV"}, "conduction offset": {"bar": "missed, with a mean error in a change of 0.70 eV, against a bar of 0.35 and 1.42 for predicting no change", "least_change_taken_as_resolved": "0.95 eV"}}}, "known_limit": "Our DFT code often warns that a k-mesh, which is shifted off Γ, lacks the crystal's symmetry. For 107 bulk crystals with that warning, the HSE06 gaps were within 0.1 eV of VASP's. Its effect on the slabs is untested.", "warnings": ["Nothing tests how far the two crystals would react in time, or whether this interface could be grown. Other faces, endings or oxygen contents can give very different values."], "substrate": {"formula": "GaO2H", "space_group": "Pnma", "lattice_lengths_A": [9.763, 2.968, 4.479], "face": "(100)", "cells_in_the_ending": 1, "outer_planes_before_relaxing": "O, H at 0.3 Å, Ga at 0.8 Å, O at 1.3 Å", "on_the_relaxed_bare_face": "each element's outermost atom lies at a depth of 0.0 Å for O, 0.1 Å for H and 1.0 Å for Ga", "hse06_gap_eV": 5.52, "r2scan_rvv10_gap_without_spin_orbit_coupling_eV": 4.35, "spin_orbit_coupling_included": true, "bare_ionisation_energy_eV": 8.71, "bare_electron_affinity_eV": 3.18}, "film": {"formula": "Ba5Sb4", "space_group": "Cmce", "lattice_lengths_A": [17.812, 9.064, 9.107], "face": "(001)", "cells_in_the_ending": 1, "outer_planes_before_relaxing": "Ba₂, Sb at 0.5 Å, BaSb₂ at 1.5 Å, Sb at 2.5 Å", "on_the_relaxed_bare_face": "each element's outermost atom lies at a depth of 0.0 Å for Ba and 0.4 Å for Sb", "note": "The lattice lengths are the unstrained crystal's, and the bare levels the strained film's.", "hse06_gap_eV": 0.71, "r2scan_rvv10_gap_without_spin_orbit_coupling_eV": 0.46, "spin_orbit_coupling_included": true, "bare_ionisation_energy_eV": 2.42, "bare_electron_affinity_eV": 1.7}, "fit": "1 cell of Ba₅Sb₄(001) on 6 of GaO₂H(100), with [010] along [001], in 79.8 Å² and 237 atoms; the film is strained by +0.0% and −1.2% in the plane and +0.6% along its normal", "values": {"valence_offset_eV": 4.89, "conduction_offset_eV": 0.08, "work_of_separation_J_per_m2": 0.54, "shortest_distance_across_A": 2.7, "interface_dipole_eV": -1.4, "alignment": "between types I and II, as the two conduction edges are nearly level"}, "standard_errors": {}, "definitions": {"valence_offset_eV": "The film's valence edge less the substrate's.", "conduction_offset_eV": "The film's conduction edge less the substrate's.", "work_of_separation_J_per_m2": "The energy to part the interface into two relaxed slabs, with the film still strained.", "shortest_distance_across_A": "The shortest distance between an atom of the substrate and one of the film.", "interface_dipole_eV": "How far joining raises the film's levels against the substrate's, from where a common vacuum level puts them."}, "search": ["the learned potential PET-MAD, with D3's dispersion, relaxed 32 placings, and has a work of separation of 0.73 J/m² for this one", "GaO₂H ends, before relaxing and in one cell of its face, in O, H at 0.3 Å, Ga at 0.8 Å, O at 1.3 Å", "Ba₅Sb₄ ends, before relaxing and in one cell of its face, in Ba₂, Sb at 0.5 Å, BaSb₂ at 1.5 Å, Sb at 2.5 Å"], "other_endings": [], "bonding": "shortest distance across 2.70 Å (Ba–O, the film's atom first); contacts within 1.17 times their covalent radii and 0.7 Å of both atoms' shortest: Ba–O 7.5 per nm² at 2.70–3.20 Å, Sb–Ga 1.3 per nm² at 2.99 Å, Ba–Ga 1.3 per nm² at 3.87 Å", "structure": {"cell_A": [[0.0, 8.958, 0.0], [-8.904, -4.479, 0.0], [0.0, 0.0, 56.0]], "symbols": "O H Ga O O Ga H O O H Ga O O Ga H O O H Ga O O Ga H O O H Ga O O Ga H O O H Ga O O Ga H O O H Ga O O Ga H O O H Ga O O Ga H O O H Ga O O Ga H O O H Ga O O Ga H O O H Ga O O Ga H O O H Ga O O Ga H O O H Ga O O Ga H O O H Ga O O Ga H O O H Ga O O Ga H O O H Ga O O Ga H O O H Ga O O Ga H O O H Ga O O Ga H O O H Ga O O Ga H O O H Ga O O Ga H O O H Ga O O Ga H O O H Ga O O Ga H O O H Ga O O Ga H O O H Ga O O Ga H O O H Ga O O Ga H O Ba Ba Sb Ba Sb Sb Sb Ba Ba Ba Ba Sb Ba Sb Sb Sb Ba Ba Ba Ba Sb Ba Sb Sb Sb Ba Ba Ba Ba Sb Ba Sb Sb Sb Ba Ba Ba Ba Sb Ba Sb Sb Sb Ba Ba", "substrate_atoms": 192, "positions_from_the_learned_potential_A": [[-5.19, 0.6, 7.02], [-5.19, 1.56, 7.19], [-3.71, 4.25, 8.02], [-5.2, 3.04, 8.4], [-3.71, 0.85, 9.57], [-5.2, 2.0, 10.02], [-3.71, 4.06, 10.55], [-3.71, 3.12, 10.87], [-5.19, 1.35, 11.98], [-5.19, 0.41, 12.32], [-3.71, 2.48, 12.83], [-5.19, 3.61, 13.32], [-3.71, 1.37, 14.42], [-5.19, 0.24, 14.91], [-3.71, 2.65, 15.42], [-3.71, 3.59, 15.76], [-5.19, 0.89, 16.86], [-5.19, 1.83, 17.21], [-3.71, 4.24, 17.71], [-5.19, 3.1, 18.2], [-3.71, 0.86, 19.3], [-5.19, 2.0, 19.79], [-3.71, 4.07, 20.3], [-3.71, 3.13, 20.64], [-5.19, 1.37, 21.77], [-5.2, 0.41, 22.05], [-3.7, 2.48, 22.6], [-5.19, 3.6, 23.11], [-3.71, 1.43, 24.26], [-5.19, 0.26, 24.52], [-3.68, 3.04, 25.78], [-3.69, 4.02, 25.73], [-5.19, 5.08, 7.02], [-5.19, 6.04, 7.19], [-3.71, -0.23, 8.02], [-5.2, -1.44, 8.4], [-3.71, 5.33, 9.57], [-5.2, -2.48, 10.02], [-3.71, -0.42, 10.55], [-3.71, -1.36, 10.87], [-5.19, 5.83, 11.98], [-5.19, 4.89, 12.32], [-3.71, 6.96, 12.83], [-5.19, -0.86, 13.32], [-3.71, 5.85, 14.42], [-5.19, 4.72, 14.91], [-3.71, -1.83, 15.42], [-3.71, -0.89, 15.76], [-5.19, 5.37, 16.86], [-5.19, 6.31, 17.21], [-3.71, -0.24, 17.71], [-5.19, -1.37, 18.2], [-3.71, 5.34, 19.3], [-5.19, -2.48, 19.79], [-3.71, -0.41, 20.3], [-3.71, -1.35, 20.64], [-5.19, 5.83, 21.77], [-5.19, 4.89, 22.08], [-3.7, 6.97, 22.56], [-5.2, -0.87, 23.04], [-3.72, 5.93, 24.22], [-5.19, 4.72, 24.62], [-3.73, -1.64, 25.19], [-3.74, -0.73, 25.59], [-2.23, 0.6, 7.02], [-2.22, 1.56, 7.19], [-0.74, 4.25, 8.02], [-2.23, 3.04, 8.4], [-0.74, 0.85, 9.57], [-2.23, 2.0, 10.02], [-0.74, 4.06, 10.55], [-0.74, 3.12, 10.87], [-2.23, 1.35, 11.98], [-2.23, 0.41, 12.32], [-0.74, 2.48, 12.83], [-2.23, 3.61, 13.32], [-0.74, 1.37, 14.42], [-2.23, 0.24, 14.91], [-0.74, 2.65, 15.42], [-0.74, 3.59, 15.76], [-2.23, 0.89, 16.86], [-2.23, 1.83, 17.21], [-0.74, 4.24, 17.71], [-2.23, 3.1, 18.2], [-0.74, 0.86, 19.3], [-2.23, 2.0, 19.79], [-0.74, 4.07, 20.3], [-0.74, 3.13, 20.64], [-2.23, 1.36, 21.79], [-2.23, 0.42, 22.12], [-0.75, 2.47, 22.6], [-2.23, 3.62, 23.1], [-0.74, 1.43, 24.26], [-2.23, 0.24, 24.67], [-0.77, 3.05, 25.79], [-0.76, 4.02, 25.73], [-2.23, 5.08, 7.02], [-2.22, 6.04, 7.19], [-0.74, -0.23, 8.02], [-2.23, 7.52, 8.4], [-0.74, 5.33, 9.57], [-2.23, 6.48, 10.02], [-0.74, 8.54, 10.55], [-0.74, 7.6, 10.87], [-2.23, 5.83, 11.98], [-2.23, 4.89, 12.32], [-0.74, 6.96, 12.83], [-2.23, -0.86, 13.32], [-0.74, 5.85, 14.42], [-2.23, 4.72, 14.91], [-0.74, 7.13, 15.42], [-0.74, 8.07, 15.76], [-2.23, 5.37, 16.86], [-2.23, 6.31, 17.21], [-0.74, -0.24, 17.71], [-2.23, 7.58, 18.2], [-0.74, 5.34, 19.3], [-2.23, 6.48, 19.79], [-0.74, 8.55, 20.3], [-0.74, 7.61, 20.64], [-2.22, 5.84, 21.76], [-2.23, 4.89, 22.07], [-0.75, 6.97, 22.56], [-2.23, -0.86, 23.11], [-0.74, 5.93, 24.22], [-2.23, 4.74, 24.58], [-0.72, 7.32, 25.19], [-0.71, 8.23, 25.59], [-8.16, -3.88, 7.02], [-8.16, -2.92, 7.19], [-6.68, -0.23, 8.02], [-8.16, -1.44, 8.4], [-6.68, 5.33, 9.57], [-8.16, -2.48, 10.02], [-6.68, -0.42, 10.55], [-6.68, -1.36, 10.87], [-8.16, -3.13, 11.98], [-8.16, -4.07, 12.32], [-6.68, -2.0, 12.83], [-8.16, -0.86, 13.32], [-6.68, -3.1, 14.42], [-8.16, 4.72, 14.91], [-6.68, -1.83, 15.42], [-6.68, -0.89, 15.76], [-8.16, -3.59, 16.86], [-8.16, -2.65, 17.21], [-6.68, -0.24, 17.71], [-8.16, -1.37, 18.2], [-6.68, 5.34, 19.3], [-8.16, -2.48, 19.79], [-6.68, -0.41, 20.3], [-6.68, -1.35, 20.64], [-8.16, -3.11, 21.77], [-8.16, -4.07, 22.05], [-6.68, -2.0, 22.57], [-8.17, -0.88, 23.11], [-6.66, -3.03, 24.25], [-8.17, 4.74, 24.52], [-6.65, -1.6, 25.29], [-6.64, -0.66, 25.6], [-8.16, 0.6, 7.02], [-8.16, 1.56, 7.19], [-6.68, 4.25, 8.02], [-8.16, 3.04, 8.4], [-6.68, 0.85, 9.57], [-8.16, 2.0, 10.02], [-6.68, 4.06, 10.55], [-6.68, 3.12, 10.87], [-8.16, 1.35, 11.98], [-8.16, 0.41, 12.32], [-6.68, 2.48, 12.83], [-8.16, 3.61, 13.32], [-6.68, 1.37, 14.42], [-8.16, 0.24, 14.91], [-6.68, 2.65, 15.42], [-6.68, 3.59, 15.76], [-8.16, 0.89, 16.86], [-8.16, 1.83, 17.21], [-6.68, 4.24, 17.71], [-8.16, 3.1, 18.2], [-6.68, 0.86, 19.3], [-8.16, 2.0, 19.79], [-6.68, 4.07, 20.3], [-6.68, 3.13, 20.64], [-8.16, 1.35, 21.77], [-8.17, 0.41, 22.08], [-6.68, 2.48, 22.57], [-8.16, 3.61, 23.04], [-6.7, 1.45, 24.25], [-8.17, 0.24, 24.62], [-6.71, 2.88, 25.29], [-6.72, 3.82, 25.6], [-4.96, 2.08, 48.97], [-8.38, -2.4, 48.98], [-2.21, -0.13, 48.58], [-2.22, 5.38, 47.71], [-7.66, 0.61, 47.7], [-5.68, 5.09, 47.7], [-2.22, 1.89, 46.53], [-8.53, 3.65, 46.1], [-4.82, -0.83, 46.1], [-8.56, -0.74, 44.59], [-4.79, 3.74, 44.58], [-2.21, 6.28, 44.14], [-2.22, 0.79, 43.1], [-5.75, 0.79, 43.1], [-7.59, -3.68, 43.1], [-2.23, 4.27, 42.06], [-4.83, -2.16, 41.57], [-8.52, 2.31, 41.58], [-4.83, 2.31, 40.05], [-8.52, -2.17, 40.04], [-2.23, -0.21, 39.56], [-2.22, 5.27, 38.52], [-7.59, 0.8, 38.53], [-5.75, 5.26, 38.52], [-2.21, 1.8, 37.48], [-8.52, 3.75, 36.99], [-4.82, -0.72, 37.0], [-8.51, -0.73, 35.47], [-4.82, 3.76, 35.46], [-2.21, 6.28, 34.98], [-2.22, 0.79, 33.94], [-5.75, 0.79, 33.94], [-7.59, -3.68, 33.94], [-2.23, 4.27, 32.9], [-4.74, -2.15, 32.39], [-8.6, 2.33, 32.39], [-4.83, 2.44, 30.91], [-8.53, -2.04, 30.91], [-2.22, -0.32, 30.45], [-2.22, 5.08, 28.64], [-7.72, 0.97, 29.44], [-5.64, 5.45, 29.44], [-2.22, 1.65, 28.43], [-8.27, 3.93, 27.99], [-5.08, -0.55, 27.99]], "relaxed_positions_A": [[-5.19, 0.6, 7.02], [-5.19, 1.56, 7.19], [-3.71, 4.25, 8.02], [-5.2, 3.04, 8.4], [-3.71, 0.85, 9.57], [-5.2, 2.0, 10.02], [-3.71, 4.06, 10.55], [-3.71, 3.12, 10.87], [-5.19, 1.35, 11.98], [-5.19, 0.41, 12.32], [-3.71, 2.48, 12.83], [-5.19, 3.61, 13.32], [-3.71, 1.37, 14.42], [-5.19, 0.24, 14.91], [-3.71, 2.65, 15.42], [-3.71, 3.59, 15.76], [-5.19, 0.89, 16.86], [-5.19, 1.83, 17.21], [-3.71, 4.24, 17.71], [-5.19, 3.1, 18.2], [-3.71, 0.86, 19.3], [-5.19, 2.0, 19.79], [-3.71, 4.07, 20.3], [-3.71, 3.13, 20.64], [-5.19, 1.36, 21.74], [-5.2, 0.4, 22.02], [-3.7, 2.45, 22.64], [-5.18, 3.59, 23.09], [-3.74, 1.4, 24.24], [-5.18, 0.23, 24.51], [-3.7, 3.19, 26.12], [-3.68, 4.1, 25.75], [-5.19, 5.08, 7.02], [-5.19, 6.04, 7.19], [-3.71, -0.23, 8.02], [-5.2, -1.44, 8.4], [-3.71, 5.33, 9.57], [-5.2, -2.48, 10.02], [-3.71, -0.42, 10.55], [-3.71, -1.36, 10.87], [-5.19, 5.83, 11.98], [-5.19, 4.89, 12.32], [-3.71, 6.96, 12.83], [-5.19, -0.86, 13.32], [-3.71, 5.85, 14.42], [-5.19, 4.72, 14.91], [-3.71, -1.83, 15.42], [-3.71, -0.89, 15.76], [-5.19, 5.37, 16.86], [-5.19, 6.31, 17.21], [-3.71, -0.24, 17.71], [-5.19, -1.37, 18.2], [-3.71, 5.34, 19.3], [-5.19, -2.48, 19.79], [-3.71, -0.41, 20.3], [-3.71, -1.35, 20.64], [-5.2, 5.84, 21.73], [-5.18, 4.9, 22.05], [-3.68, 7.01, 22.58], [-5.22, -0.87, 23.01], [-3.71, 5.89, 24.16], [-5.19, 4.7, 24.63], [-3.75, -1.69, 25.12], [-3.8, -0.79, 25.55], [-2.23, 0.6, 7.02], [-2.22, 1.56, 7.19], [-0.74, 4.25, 8.02], [-2.23, 3.04, 8.4], [-0.74, 0.85, 9.57], [-2.23, 2.0, 10.02], [-0.74, 4.06, 10.55], [-0.74, 3.12, 10.87], [-2.23, 1.35, 11.98], [-2.23, 0.41, 12.32], [-0.74, 2.48, 12.83], [-2.23, 3.61, 13.32], [-0.74, 1.37, 14.42], [-2.23, 0.24, 14.91], [-0.74, 2.65, 15.42], [-0.74, 3.59, 15.76], [-2.23, 0.89, 16.86], [-2.23, 1.83, 17.21], [-0.74, 4.24, 17.71], [-2.23, 3.1, 18.2], [-0.74, 0.86, 19.3], [-2.23, 2.0, 19.79], [-0.74, 4.07, 20.3], [-0.74, 3.13, 20.64], [-2.23, 1.35, 21.79], [-2.23, 0.41, 22.21], [-0.76, 2.44, 22.64], [-2.22, 3.6, 23.1], [-0.72, 1.4, 24.25], [-2.23, 0.42, 25.04], [-0.75, 3.2, 26.11], [-0.77, 4.11, 25.75], [-2.23, 5.08, 7.02], [-2.22, 6.04, 7.19], [-0.74, -0.23, 8.02], [-2.23, 7.52, 8.4], [-0.74, 5.33, 9.57], [-2.23, 6.48, 10.02], [-0.74, 8.54, 10.55], [-0.74, 7.6, 10.87], [-2.23, 5.83, 11.98], [-2.23, 4.89, 12.32], [-0.74, 6.96, 12.83], [-2.23, -0.86, 13.32], [-0.74, 5.85, 14.42], [-2.23, 4.72, 14.91], [-0.74, 7.13, 15.42], [-0.74, 8.07, 15.76], [-2.23, 5.37, 16.86], [-2.23, 6.31, 17.21], [-0.74, -0.24, 17.71], [-2.23, 7.58, 18.2], [-0.74, 5.34, 19.3], [-2.23, 6.48, 19.79], [-0.74, 8.55, 20.3], [-0.74, 7.61, 20.64], [-2.22, 5.85, 21.72], [-2.23, 4.9, 22.04], [-0.78, 7.02, 22.58], [-2.23, -0.83, 23.11], [-0.74, 5.9, 24.15], [-2.23, 4.73, 24.57], [-0.72, 7.27, 25.13], [-0.66, 8.17, 25.55], [-8.16, -3.88, 7.02], [-8.16, -2.92, 7.19], [-6.68, -0.23, 8.02], [-8.16, -1.44, 8.4], [-6.68, 5.33, 9.57], [-8.16, -2.48, 10.02], [-6.68, -0.42, 10.55], [-6.68, -1.36, 10.87], [-8.16, -3.13, 11.98], [-8.16, -4.07, 12.32], [-6.68, -2.0, 12.83], [-8.16, -0.86, 13.32], [-6.68, -3.1, 14.42], [-8.16, 4.72, 14.91], [-6.68, -1.83, 15.42], [-6.68, -0.89, 15.76], [-8.16, -3.59, 16.86], [-8.16, -2.65, 17.21], [-6.68, -0.24, 17.71], [-8.16, -1.37, 18.2], [-6.68, 5.34, 19.3], [-8.16, -2.48, 19.79], [-6.68, -0.41, 20.3], [-6.68, -1.35, 20.64], [-8.16, -3.12, 21.74], [-8.15, -4.08, 22.03], [-6.69, -2.02, 22.58], [-8.18, -0.89, 23.09], [-6.66, -3.07, 24.22], [-8.17, 4.7, 24.52], [-6.66, -1.64, 25.24], [-6.65, -0.69, 25.54], [-8.16, 0.6, 7.02], [-8.16, 1.56, 7.19], [-6.68, 4.25, 8.02], [-8.16, 3.04, 8.4], [-6.68, 0.85, 9.57], [-8.16, 2.0, 10.02], [-6.68, 4.06, 10.55], [-6.68, 3.12, 10.87], [-8.16, 1.35, 11.98], [-8.16, 0.41, 12.32], [-6.68, 2.48, 12.83], [-8.16, 3.61, 13.32], [-6.68, 1.37, 14.42], [-8.16, 0.24, 14.91], [-6.68, 2.65, 15.42], [-6.68, 3.59, 15.76], [-8.16, 0.89, 16.86], [-8.16, 1.83, 17.21], [-6.68, 4.24, 17.71], [-8.16, 3.1, 18.2], [-6.68, 0.86, 19.3], [-8.16, 2.0, 19.79], [-6.68, 4.07, 20.3], [-6.68, 3.13, 20.64], [-8.16, 1.36, 21.74], [-8.19, 0.42, 22.05], [-6.67, 2.47, 22.58], [-8.14, 3.61, 23.01], [-6.7, 1.42, 24.21], [-8.16, 0.22, 24.63], [-6.69, 2.83, 25.26], [-6.7, 3.78, 25.55], [-4.97, 1.97, 48.64], [-8.38, -2.51, 48.65], [-2.22, -0.24, 48.25], [-2.22, 5.28, 47.38], [-7.67, 0.5, 47.37], [-5.68, 4.98, 47.36], [-2.22, 1.78, 46.2], [-8.53, 3.54, 45.77], [-4.82, -0.94, 45.77], [-8.56, -0.85, 44.26], [-4.79, 3.63, 44.25], [-2.21, 6.17, 43.81], [-2.22, 0.69, 42.77], [-5.76, 0.68, 42.77], [-7.6, -3.79, 42.77], [-2.24, 4.16, 41.73], [-4.83, -2.27, 41.24], [-8.53, 2.2, 41.25], [-4.83, 2.21, 39.72], [-8.52, -2.28, 39.71], [-2.23, -0.32, 39.23], [-2.22, 5.16, 38.19], [-7.59, 0.69, 38.2], [-5.75, 5.15, 38.19], [-2.21, 1.69, 37.15], [-8.52, 3.64, 36.66], [-4.82, -0.83, 36.67], [-8.52, -0.84, 35.14], [-4.83, 3.65, 35.13], [-2.21, 6.17, 34.65], [-2.22, 0.69, 33.61], [-5.76, 0.68, 33.61], [-7.6, -3.79, 33.61], [-2.24, 4.16, 32.57], [-4.76, -2.28, 32.15], [-8.59, 2.2, 32.15], [-4.79, 2.31, 30.61], [-8.57, -2.17, 30.61], [-2.23, -0.31, 29.98], [-2.23, 5.12, 28.42], [-7.77, 0.85, 29.16], [-5.59, 5.33, 29.16], [-2.23, 1.59, 27.8], [-8.23, 3.83, 27.89], [-5.13, -0.65, 27.89]], "largest_force_eV_per_A": 0.17}, "run_times": ["structure search with the learned potential PET-MAD and D3 (237 atoms): 1,186 s on 16 vCPUs (AMD EPYC).", "r²SCAN+rVV10 potentials and edges of a bulk crystal in our DFT code, 2 runs (16 to 18 atoms): 7 to 13 s each on 16 vCPUs (AMD EPYC, Intel Xeon).", "HSE06 band edges of a bulk crystal in our DFT code, 2 runs (16 to 18 atoms): 7 to 25 s each on 16 vCPUs (AMD EPYC).", "r²SCAN+rVV10 relaxation of a slab in our DFT code, 3 runs (45 to 237 atoms): 42 to 1,553 s each on 16 vCPUs (AMD EPYC, Intel Xeon).", "r²SCAN+rVV10 single point of a slab in our DFT code (237 atoms): 244 s on 60 vCPUs (AMD EPYC).", "r²SCAN+rVV10 single point of a slab in our DFT code, 2 runs (45 to 192 atoms): 68 to 237 s each on 16 vCPUs (AMD EPYC, Intel Xeon)."]}